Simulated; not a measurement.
{"formula": "Cs2PoO3", "space_group": "P-3", "property": "band gap", "method": {"name": "HSE06, without phonons or spin–orbit coupling, but for the values that name the coupling", "program": "dft", "known_error": "In our tests on crystals other than halides to which it gave 4 to 6 eV, HSE06 missed 14 measured band gaps by 0.4 eV on average, nearly always too narrow, and 28 edges of absorption by as much, either way."}, "notes": ["HSE06's band edges were sought on its k-mesh, at points where the ground state's bands lie at or near their edges, and where its own levels pointed to a narrower gap. So a place that symmetry doesn't fix is usually taken from those bands, and is only rough.", "The change that spin–orbit coupling makes to the gap is from HSE06 made self-consistent with it.", "Coordinates of k are in the reciprocal axes of the conventional cell.", "The remaining notes are on the crystal's structure and ground state.", "Nearly all the compounds of Po from which the hull is built are copies of like elements' compounds, so a missing competing phase is likelier than usual."], "structure": {"cell": {"a": 6.814, "c": 7.714}, "sites": [["Cs", "1a", 0, 0, 0], ["Cs", "1b", 0, 0, 0.5], ["Cs", "2d", "1/3", "2/3", 0.1148], ["Po", "2d", "1/3", "2/3", 0.6329], ["O", "6g", 0.1087, 0.3897, 0.7541]], "relaxed_in": "r²SCAN+rVV10", "starting_structure": "a guess, made by putting other elements into another crystal's structure, with its cell estimated from like compounds, by learned potentials and a fit to DFT's volumes"}, "values": {"band_gap_eV": 4.49, "gap_type": "indirect", "valence_top_at": "A", "conduction_bottom_at": "near k = (0.33, 0.33, 0.31)", "least_direct_gap_eV": 4.68, "least_direct_gap_at": "near k = (0.33, 0.33, 0.36)", "band_gap_with_spin_orbit_eV": 4.42, "least_direct_gap_with_spin_orbit_eV": 4.61}, "ground_state": {"method": "r²SCAN+rVV10", "program": "dft", "energy_above_hull_meV_per_atom": 0, "band_gap_eV": 3.64, "band_gap_with_spin_orbit_eV": 3.57, "magnetic_order": "none"}, "run_times": {"this_property": ["HSE06 single point with band energies, 2 runs (12 atoms, 18 k-points): 23 s (bands at 2 k-points) and 38 s (bands at 5 k-points) on 16 vCPUs (Intel Xeon).", "HSE06+SOC single point with band energies (12 atoms, 18 k-points, bands at 2 k-points): 3.7 min on 16 vCPUs (Intel Xeon).", "Together these used 75 vCPU-minutes."]}}